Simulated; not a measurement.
{"material": "amorphous Si₆₁La₂₂Y₁₇ oxynitride with 37% N", "family": "silicate, aluminate and oxynitride glasses", "design": {"Al": 0, "Mg": 0, "Sr": 0, "La": 22, "Y": 17, "Sc": 0, "Ta": 0, "Ti": 0, "nitrogen": 37}, "nominal_atomic_percent": {"Si": 24.18, "La": 8.72, "Y": 6.74, "O": 38.03, "N": 22.34}, "method": "One small cell of this glass, which a learned potential quenched from the melt. r²SCAN in the DFT code relaxed the atoms without spin, in a cell whose volume the potential had set, and HSE06 was run on the result. A gap lies between a cell's highest filled and lowest empty levels at Γ, so tail and defect states count. The formation energy is from the elements' crystals and O₂ and N₂ molecules, with no correction. The quench is many orders of magnitude faster than any real melt's, and the glass has no hydrogen or pores, so a deposited film may be denser or lighter. This composition may crystallise, unmix or lose nitrogen when it is really melted.", "check_against_measurements": "None of these values has been checked against measurements.", "atoms_in_the_cell": {"La": 7, "N": 18, "O": 31, "Si": 20, "Y": 5}, "shows_crystalline_order": false, "formation_energy_ev_per_atom": -2.499, "r2scan_gap_ev": 3.212, "hse06_gap_ev": 4.102, "relaxation": {"converged": true, "steps": 7, "energy_change_ev": -0.196, "largest_force_left_ev_per_angstrom": 0.066}, "structure_from_the_learned_potential": {"cubic_cell_side_angstrom": 10.311, "positions_angstrom": {"La": [[7.815, 1.709, 1.096], [2.337, 4.9, 4.281], [9.121, 2.657, 7.402], [9.754, 6.541, 6.847], [4.471, 8.686, 3.19], [10.289, 4.637, 0.391], [7.385, 10.285, 5.097]], "N": [[6.656, 0.746, 7.348], [0.695, 1.592, 2.836], [9.74, 0.283, 7.173], [5.275, 8.099, 5.944], [1.456, 8.849, 5.67], [3.315, 2.939, 3.093], [0.146, 4.271, 2.995], [9.676, 10.31, 4.541], [6.047, 6.112, 7.393], [0.123, 6.707, 4.317], [3.406, 0.533, 2.166], [5.813, 8.712, 8.698], [10.272, 8.25, 8.595], [8.012, 8.319, 7.034], [2.291, 2.372, 0.491], [2.253, 3.866, 6.556], [8.623, 6.14, 1.941], [4.011, 1.622, 7.33]], "O": [[4.952, 5.403, 4.803], [1.945, 5.699, 8.808], [0.98, 8.979, 2.893], [6.085, 4.811, 9.985], [9.531, 4.771, 8.25], [2.711, 9.324, 8.491], [5.738, 2.157, 2.48], [10.005, 2.807, 5.321], [8.086, 4.007, 0.727], [1.85, 7.814, 0.115], [3.355, 6.247, 6.679], [4.65, 0.448, 4.449], [2.712, 7.261, 3.863], [1.806, 1.06, 5.982], [1.158, 0.045, 10.111], [2.636, 5.394, 1.017], [5.956, 5.017, 2.114], [9.887, 2.285, 10.028], [6.786, 8.976, 3.187], [4.207, 6.757, 9.715], [8.141, 9.923, 9.346], [6.74, 7.048, 0.427], [8.278, 5.205, 4.568], [6.119, 2.438, 5.458], [5.902, 0.848, 10.008], [9.183, 10.165, 1.842], [1.408, 2.084, 8.285], [4.127, 4.404, 8.508], [8.37, 2.431, 3.287], [4.796, 8.797, 0.856], [6.365, 3.352, 7.817]], "Si": [[1.068, 1.68, 9.833], [2.874, 4.984, 7.615], [6.596, 10.271, 8.818], [9.071, 9.306, 8.032], [7.169, 5.372, 1.043], [5.403, 7.788, 10.073], [0.466, 10.269, 5.849], [2.668, 6.459, 10.12], [5.632, 2.053, 6.973], [2.258, 1.865, 2.169], [4.391, 1.526, 3.202], [9.418, 5.616, 3.443], [6.404, 7.857, 7.277], [1.326, 8.905, 9.28], [5.752, 4.755, 8.404], [4.896, 6.41, 6.053], [1.249, 7.97, 4.212], [2.445, 2.237, 6.994], [0.022, 0.011, 3.006], [9.938, 2.782, 3.692]], "Y": [[3.757, 0.269, 10.234], [4.267, 3.913, 1.034], [6.589, 3.959, 3.99], [3.504, 9.73, 6.476], [8.119, 8.285, 1.748]]}}, "structure_relaxed_by_dft": {"cubic_cell_side_angstrom": 10.311, "positions_angstrom": {"La": [[7.846, 1.746, 1.124], [2.291, 4.903, 4.268], [9.115, 2.661, 7.365], [9.69, 6.511, 6.74], [4.513, 8.676, 3.171], [10.262, 4.698, 0.295], [7.385, 10.279, 5.071]], "N": [[6.662, 0.744, 7.365], [0.732, 1.608, 2.876], [9.734, 0.257, 7.228], [5.268, 8.072, 5.927], [1.43, 8.84, 5.704], [3.352, 2.928, 3.085], [0.133, 4.312, 2.933], [9.675, 0.022, 4.576], [6.005, 6.105, 7.413], [0.172, 6.693, 4.303], [3.433, 0.521, 2.158], [5.775, 8.724, 8.677], [10.214, 8.212, 8.683], [7.992, 8.316, 7.042], [2.318, 2.365, 0.514], [2.244, 3.857, 6.557], [8.596, 6.18, 1.928], [4.011, 1.617, 7.284]], "O": [[4.945, 5.355, 4.847], [1.94, 5.686, 8.833], [1.013, 9.016, 2.934], [6.037, 4.772, 10.002], [9.52, 4.766, 8.23], [2.688, 9.272, 8.517], [5.784, 2.139, 2.5], [10.017, 2.929, 5.286], [8.077, 4.045, 0.66], [1.851, 7.802, 0.143], [3.33, 6.244, 6.693], [4.691, 0.431, 4.434], [2.756, 7.275, 3.911], [1.783, 1.045, 6.011], [1.163, 0.051, 10.123], [2.665, 5.419, 1.035], [5.963, 5.021, 2.122], [9.905, 2.301, 10.058], [6.83, 8.953, 3.103], [4.207, 6.744, 9.688], [8.101, 9.888, 9.38], [6.732, 7.01, 0.353], [8.293, 5.263, 4.562], [6.188, 2.42, 5.468], [5.882, 0.843, 10.029], [9.21, 10.209, 1.87], [1.434, 2.076, 8.316], [4.107, 4.385, 8.505], [8.385, 2.484, 3.277], [4.804, 8.763, 0.834], [6.345, 3.351, 7.814]], "Si": [[1.084, 1.69, 9.854], [2.854, 4.973, 7.621], [6.568, 10.275, 8.828], [9.05, 9.278, 8.067], [7.159, 5.391, 1.045], [5.398, 7.773, 10.036], [0.444, 10.257, 5.893], [2.68, 6.46, 10.118], [5.643, 2.042, 6.969], [2.28, 1.855, 2.185], [4.428, 1.513, 3.199], [9.424, 5.652, 3.413], [6.383, 7.846, 7.27], [1.292, 8.89, 9.306], [5.724, 4.735, 8.417], [4.866, 6.401, 6.062], [1.283, 7.98, 4.227], [2.438, 2.226, 6.997], [0.035, 0.032, 3.045], [9.965, 2.831, 3.659]], "Y": [[3.741, 0.228, 10.24], [4.26, 3.911, 1.033], [6.608, 3.984, 4.029], [3.481, 9.69, 6.49], [8.15, 8.336, 1.587]]}}, "run_times": ["a learned potential's quench at 7 K/ps in LAMMPS, 4 melts to a run, 4 runs (399 to 401 atoms): 3,710 to 4,178 s each on 4 vCPUs (AMD EPYC).", "a learned potential's quench of 6 small cells in LAMMPS (81 atoms): 201 s on 4 vCPUs (AMD EPYC).", "r²SCAN relaxation, 6 runs (78 to 83 atoms): 38 to 90 s each on 16 vCPUs (Intel Xeon).", "r²SCAN single point, 6 runs (78 to 83 atoms): 6 to 16 s each on 16 vCPUs (AMD EPYC, Intel Xeon).", "HSE06 single point, 6 runs (78 to 83 atoms): 20 to 38 s each on 16 vCPUs (Intel Xeon)."]}